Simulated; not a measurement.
{"formula": "Li4RaB2N4", "space_group": "C2/c", "property": "effective masses", "method": {"name": "r²SCAN without spin–orbit coupling or phonons, as the bare bands' conductivity masses, averaged over each edge's carriers at 300 K", "program": "The DFT code and BoltzTraP2 26.3.1", "known_error": "In our tests against HSE06 with spin–orbit coupling, r²SCAN's mean masses were 8% off for the electrons of 12 semiconductors and 13% off for the holes of nine, which were mostly too light."}, "notes": ["A carrier's mass is the harmonic mean over directions.", "The distance to the next band is the least at one k-point, among the states within 0.1 eV of the edge.", "Coordinates of k are in the reciprocal axes of the conventional cell.", "The remaining notes are on the crystal's structure and ground state.", "Nearly all the compounds of Ra from which the hull is built are copies of like elements' compounds, so a missing competing phase is likelier than usual.", "The gap in r²SCAN is typically 20 to 30% too narrow, by our tests."], "caution": "The crystal's structure or ground state is in some doubt; see the notes after the results.", "structure": {"cell": {"a": 8.2, "b": 8.133, "c": 8.113, "beta": 105.4}, "sites": [["Li", "8f", 0.082, 0.0902, 0.1225], ["Li", "8f", 0.1328, 0.3043, 0.3783], ["Ra", "4e", 0, 0.686, 0.25], ["B", "8f", 0.2245, 0.4465, 0.0952], ["N", "8f", 0.1198, 0.3339, 0.1284], ["N", "8f", 0.1698, 0.0581, 0.4401]], "relaxed_in": "r²SCAN", "starting_structure": "a guess, made by putting other elements into another crystal's structure, with its cell estimated from like compounds, by learned potentials and a fit to DFT's volumes"}, "values": {"electron_mass_mₑ": 0.53, "electron_masses_by_direction_mₑ": {"at 4° from the normal to the bc plane": 0.42, "at 4° from c": 0.57, "along b": 0.64}, "electron_density_of_states_mass_mₑ": 0.53, "effective_density_of_conduction_states_at_300_K_per_cm3": 9.6e+18, "conduction_bottom_at": "Γ", "distance_to_the_next_conduction_band_eV": 0.73, "hole_mass_mₑ": 1.5, "hole_masses_by_direction_mₑ": {"at 9° from the normal to the ab plane": 0.73, "at 9° from a": 2.3, "along b": 5.1}, "hole_density_of_states_mass_mₑ": 1.9, "effective_density_of_valence_states_at_300_K_per_cm3": 6.7e+19, "valence_top_at": "zone-boundary point k = (0, 1, 0)", "distance_to_the_next_valence_band_eV": 0.32}, "ground_state": {"method": "r²SCAN", "program": "dft", "energy_above_hull_meV_per_atom": 0, "magnetic_order": "none"}, "notes_on_the_results": {"notes": ["The remaining notes are on the crystal's structure and ground state.", "The crystal's relaxation moved far from the starting structure.", "The crystal's relaxation began in space group P-1 with 22 atoms in the primitive cell, and ended within 0.03 Å of the higher symmetry of space group C2/c."]}, "run_times": {"this_property": ["r²SCAN single point with band energies, 5 runs (22 atoms, 40 k-points): from 12 s (bands at 267 k-points) to 28 s (bands at 320 k-points) on 16 vCPUs, summing to 96 s.", "BoltzTraP2, band interpolation and Boltzmann transport (22 atoms, 3 bands, 650 irreducible k-points): 8 s on 4 vCPUs (AMD EPYC).", "Together these used 26 vCPU-minutes."]}}